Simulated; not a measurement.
{"material": "Im-3m Fe(110) on R-3c InBO₃(10-11)", "family": "metals on semiconductors and insulators", "design": {"substrate": "InBO3", "film": "Fe", "fit": 1}, "method": "One abrupt interface between two stoichiometric slabs in vacuum, at 0 K, with the film strained to the substrate. Indices are on the axes of each space group's standard setting. Each crystal was relaxed beforehand in r²SCAN+rVV10 in VASP. The learned potential PET-MAD ranked its faces and endings, and with D3 chose the arrangement, and but for magnetic metals and some other magnets set the film's thinning and inner displacements and each slab's far face, which DFT holds as they are. r²SCAN+rVV10 in our DFT code (PAW, 480 eV, dipole correction) relaxed up to 6 Å on each side of the interface, and the same atoms of each slab alone, for up to three pairs of endings. The values are those of the pair with the highest work of separation less the cost of its two cuts, which is the potential's less what the bare slabs gain in DFT. Band edges are those of the unstrained bulk crystals in HSE06, plus any spin–orbit shift from r²SCAN in VASP, lined up by the atoms' potentials in each slab's middle, and followed to the interface along any field there.", "check_against_measurements": {"summary": "The barriers were compared with published measurements on 249 pairs, whatever face was measured and with a pair's two barriers related by its measured gap, and were 0.45 eV off for electrons and 0.53 for holes (root mean square), with the largest misses on wide gaps. Their differences between two substrates under one metal beat predicting none, though for electrons only narrowly without the gaps of over 5 eV, but those between two metals on one substrate didn't: they were 0.44 eV off against 0.38, though 70% of those measured at 0.2 eV or more had the right sign. The works were compared with those of 62 pairs, mostly from liquid drops on ceramics or glass and then raised by 28% (the median by which the solid metals' calculated surface energies exceed their liquids' measured surface tensions), and were 0.76 J/m² too high on average, most of all on nitrides, SiC and diamond, and their differences were worse than predicting none (1.04 against 0.54 J/m²). The dipole is unchecked. Where two metals' barriers were calculated to differ by 0.65 eV or more, the measured difference was typically a third of that, so a ranking of metals is the calculation's, and may not hold in real contacts. The 25 electron barriers that were calculated at 0.6 eV or less, with 1.5 eV or more for holes, were 0.5 eV too low on average. About a fifth of the library was added after this comparison: most of its magnets, ordered alloys and semimetals, every crystal of over 24 atoms, and those with Pr, Nd or a noble gas. Eleven electron barriers with those metals, seven of them Cr's, were then 0.77 eV off, or 0.43 without Cr on BN, which was 2.2 eV too low. Three more were stopped unfinished.", "properties": {"electron barrier": {"bar": "missed, with an error in a change of substrate of 0.63 eV, against a bar of 0.40 and 1.31 for predicting no change", "least_change_taken_as_resolved": "0.65 eV"}, "hole barrier": {"bar": "missed, with an error in a change of substrate of 0.80 eV, against a bar of 0.40 and 1.71 for predicting no change", "least_change_taken_as_resolved": "0.8 eV"}}, "failed": {"a barrier's change between two metals on one substrate": "an error of 0.44 eV, against a bar of 0.40 and 0.38 for predicting no change", "work of separation": "an error in a change of 1.04 J/m², against a bar of 0.45 and 0.54 for predicting no change"}}, "known_limit": "Against measurements of liquid metals on crystals with a gap, this method's works of separation did worse than predicting no change. They are those of ideal, clean faces, and can be many times the measured ones, above all on diamond, SiC and nitrides. Our DFT code often warns that a k-mesh, which is shifted off Γ, lacks the crystal's symmetry. For 107 bulk crystals with that warning, the HSE06 gaps were within 0.1 eV of VASP's. Its effect on the slabs is untested.", "warnings": ["Nothing tests how far the two crystals would react in time, or whether this interface could be grown. Other faces, endings or oxygen contents can give very different values."], "caution": "Some of these results are doubtful; see the notes after them.", "substrate": {"formula": "InBO3", "space_group": "R-3c", "lattice_lengths_A": [4.84, 4.84, 15.442], "face": "(10-11)", "cells_in_the_ending": 2, "outer_planes_before_relaxing": "InO₂, B₂O₂ at 1.2 Å, In₂O₄ at 2.2 Å", "on_the_relaxed_bare_face": "each element's outermost atom lies at a depth of 0.0 Å for O, 0.4 Å for In and 1.0 Å for B", "hse06_gap_eV": 4.76, "r2scan_rvv10_gap_without_spin_orbit_coupling_eV": 3.6, "spin_orbit_coupling_included": true, "bare_ionisation_energy_eV": 8.01, "bare_electron_affinity_eV": 3.25}, "film": {"formula": "Fe", "space_group": "Im-3m", "lattice_lengths_A": [2.855, 2.855, 2.855], "face": "(110)", "cells_in_the_ending": 1, "outer_planes_before_relaxing": "Fe, Fe at 2.0 Å", "note": "The lattice lengths are the unstrained crystal's, and the bare levels the strained film's.", "bare_work_function_eV": 5.05}, "fit": "9 cells of Fe(110) on 2 of InBO₃(10-11), with [1-13] along [1-210], in 51.6 Å² and 144 atoms; the film is strained by +3.0% and −3.3% in the plane and +0.2% along its normal", "values": {"electron_barrier_eV": 1.17, "hole_barrier_eV": 3.59, "work_of_separation_J_per_m2": 1.83, "shortest_distance_across_A": 1.96, "interface_dipole_eV": 0.63}, "standard_errors": {}, "definitions": {"electron_barrier_eV": "The substrate's conduction edge less the Fermi level.", "hole_barrier_eV": "The Fermi level less the substrate's valence edge.", "work_of_separation_J_per_m2": "The energy to part the interface into two relaxed slabs, with the film still strained.", "shortest_distance_across_A": "The shortest distance between an atom of the substrate and one of the film.", "interface_dipole_eV": "How far joining raises the film's levels against the substrate's, from where a common vacuum level puts them."}, "search": ["the learned potential PET-MAD, with D3's dispersion, relaxed 32 placings, and has a work of separation of 2.25 J/m² for this one", "InBO₃(10-11) is made neutral by a partly filled outer plane, and ends, before relaxing and in 2 cells of its face, in InO₂, B₂O₂ at 1.2 Å, In₂O₄ at 2.2 Å", "the potential has no spin, and was given Cr in place of Fe", "in the search, ferromagnetic Fe kept its bulk's structure throughout"], "other_endings": [], "bonding": "shortest distance across 1.96 Å (Fe–O, the film's atom first); contacts within 1.17 times their covalent radii and 0.7 Å of both atoms' shortest: Fe–O 13.6 per nm² at 1.96–2.17 Å, Fe–In 5.8 per nm² at 2.63–2.75 Å", "structure": {"cell_A": [[4.84, 0.0, 0.0], [0.0, 10.667, 0.0], [0.0, 0.0, 43.2]], "symbols": "O O In B O B O O O In In O O B O B O O O In In O O B O B O O O In In O O B O B O O O In In O O B O B O O O In In O O B O B O O O In In O O B O B O O O In In O O B O B O O O In In O O B O B O In O O Fe Fe Fe Fe Fe Fe Fe Fe Fe Fe Fe Fe Fe Fe Fe Fe Fe Fe Fe Fe Fe Fe Fe Fe Fe Fe Fe Fe Fe Fe Fe Fe Fe Fe Fe Fe Fe Fe Fe Fe Fe Fe Fe Fe Fe Fe Fe Fe Fe Fe Fe Fe Fe Fe", "substrate_atoms": 90, "positions_from_the_learned_potential_A": [[3.03, 3.96, 6.64], [0.92, 1.25, 7.11], [4.8, 3.05, 7.1], [2.45, 4.6, 7.68], [1.05, 4.76, 7.65], [0.06, 0.3, 7.76], [3.63, 0.13, 7.39], [3.96, 2.39, 8.9], [1.67, 7.46, 8.64], [0.02, 6.3, 8.89], [2.38, 0.91, 8.82], [3.13, 5.03, 8.81], [0.65, 10.38, 8.88], [4.79, 2.64, 9.95], [1.32, 2.64, 9.79], [2.35, 7.86, 9.73], [3.74, 7.92, 9.71], [0.7, 5.42, 10.71], [3.13, 0.14, 10.7], [2.43, 4.18, 10.83], [4.83, 9.47, 10.76], [4.18, 2.99, 11.12], [1.72, 8.2, 10.93], [0.0, 5.76, 11.86], [3.47, 5.8, 11.81], [2.42, 0.43, 11.85], [1.05, 0.44, 11.81], [1.73, 3.34, 12.72], [4.15, 8.67, 12.72], [2.42, 7.37, 12.86], [4.84, 2.04, 12.86], [0.69, 6.08, 13.0], [3.11, 0.74, 13.0], [2.42, 3.65, 13.87], [3.8, 3.65, 13.87], [4.84, 8.98, 13.87], [1.38, 8.98, 13.87], [3.11, 6.55, 14.74], [0.69, 1.22, 14.74], [4.84, 5.26, 14.88], [2.42, 10.59, 14.88], [1.73, 3.96, 15.02], [4.15, 9.29, 15.02], [2.42, 6.86, 15.89], [1.04, 6.86, 15.89], [4.84, 1.53, 15.89], [3.46, 1.53, 15.89], [4.15, 4.43, 16.76], [1.73, 9.77, 16.76], [4.84, 8.47, 16.9], [2.42, 3.14, 16.9], [3.11, 7.18, 17.04], [0.69, 1.84, 17.04], [4.84, 4.75, 17.91], [1.38, 4.75, 17.91], [2.42, 10.08, 17.91], [3.8, 10.08, 17.91], [0.69, 7.65, 18.79], [3.11, 2.32, 18.79], [2.42, 6.35, 18.93], [4.84, 1.02, 18.93], [4.15, 5.06, 19.07], [1.73, 10.39, 19.07], [0.03, 7.94, 19.96], [3.5, 7.9, 20.03], [2.43, 2.6, 19.94], [1.06, 2.57, 19.98], [1.71, 5.46, 20.73], [4.2, 0.19, 20.84], [2.47, 9.61, 20.89], [0.0, 4.18, 20.9], [0.76, 8.29, 21.09], [3.12, 2.9, 21.1], [2.37, 5.76, 21.88], [3.72, 5.54, 22.08], [0.0, 0.52, 22.03], [1.38, 0.42, 22.08], [3.15, 8.87, 22.83], [0.73, 3.37, 22.86], [0.27, 7.78, 23.09], [2.47, 2.05, 22.94], [1.73, 6.23, 22.98], [4.18, 0.93, 23.14], [2.69, 9.16, 24.06], [1.38, 9.06, 24.46], [0.24, 2.95, 24.05], [3.83, 3.18, 24.59], [3.39, 5.98, 24.26], [3.58, 9.4, 25.11], [1.2, 2.26, 24.83], [1.69, 9.99, 36.56], [0.35, 9.4, 34.54], [1.69, 9.99, 32.52], [0.35, 9.4, 30.5], [1.69, 9.99, 28.47], [0.35, 9.4, 26.45], [2.23, 1.69, 36.56], [0.89, 1.1, 34.54], [2.23, 1.69, 32.52], [0.89, 1.1, 30.5], [2.23, 1.69, 28.47], [0.89, 1.1, 26.45], [4.38, 0.51, 36.56], [3.04, 10.58, 34.54], [4.38, 0.51, 32.52], [3.04, 10.58, 30.5], [4.38, 0.51, 28.47], [3.04, 10.58, 26.45], [2.77, 4.06, 36.56], [1.43, 3.47, 34.54], [2.77, 4.06, 32.52], [1.43, 3.47, 30.5], [2.77, 4.06, 28.47], [1.43, 3.47, 26.45], [0.08, 2.88, 36.56], [3.58, 2.29, 34.54], [0.08, 2.88, 32.52], [3.58, 2.29, 30.5], [0.08, 2.88, 28.47], [3.58, 2.29, 26.45], [3.31, 6.43, 36.56], [1.96, 5.84, 34.54], [3.31, 6.43, 32.52], [1.96, 5.84, 30.5], [3.31, 6.43, 28.47], [1.96, 5.84, 26.45], [0.62, 5.25, 36.56], [4.11, 4.66, 34.54], [0.62, 5.25, 32.52], [4.11, 4.66, 30.5], [0.62, 5.25, 28.47], [4.11, 4.66, 26.45], [3.84, 8.81, 36.56], [2.5, 8.21, 34.54], [3.84, 8.81, 32.52], [2.5, 8.21, 30.5], [3.84, 8.81, 28.47], [2.5, 8.21, 26.45], [1.16, 7.62, 36.56], [4.65, 7.03, 34.54], [1.16, 7.62, 32.52], [4.65, 7.03, 30.5], [1.16, 7.62, 28.47], [4.65, 7.03, 26.45]], "relaxed_positions_A": [[3.03, 3.96, 6.64], [0.92, 1.25, 7.11], [4.8, 3.05, 7.1], [2.45, 4.6, 7.68], [1.05, 4.76, 7.65], [0.06, 0.3, 7.76], [3.63, 0.13, 7.39], [3.96, 2.39, 8.9], [1.67, 7.46, 8.64], [0.02, 6.3, 8.89], [2.38, 0.91, 8.82], [3.13, 5.03, 8.81], [0.65, 10.38, 8.88], [4.79, 2.64, 9.95], [1.32, 2.64, 9.79], [2.35, 7.86, 9.73], [3.74, 7.92, 9.71], [0.7, 5.42, 10.71], [3.13, 0.14, 10.7], [2.43, 4.18, 10.83], [4.83, 9.47, 10.76], [4.18, 2.99, 11.12], [1.72, 8.2, 10.93], [0.0, 5.76, 11.86], [3.47, 5.8, 11.81], [2.42, 0.43, 11.85], [1.05, 0.44, 11.81], [1.73, 3.34, 12.72], [4.15, 8.67, 12.72], [2.42, 7.37, 12.86], [4.84, 2.04, 12.86], [0.69, 6.08, 13.0], [3.11, 0.74, 13.0], [2.42, 3.65, 13.87], [3.8, 3.65, 13.87], [4.84, 8.98, 13.87], [1.38, 8.98, 13.87], [3.11, 6.55, 14.74], [0.69, 1.22, 14.74], [4.84, 5.26, 14.88], [2.42, 10.59, 14.88], [1.73, 3.96, 15.02], [4.15, 9.29, 15.02], [2.42, 6.86, 15.89], [1.04, 6.86, 15.89], [4.84, 1.53, 15.89], [3.46, 1.53, 15.89], [4.15, 4.43, 16.76], [1.73, 9.77, 16.76], [4.84, 8.47, 16.9], [2.42, 3.14, 16.9], [3.11, 7.18, 17.04], [0.69, 1.84, 17.04], [4.84, 4.75, 17.91], [1.38, 4.75, 17.91], [2.42, 10.08, 17.91], [3.8, 10.08, 17.91], [0.69, 7.65, 18.79], [3.11, 2.32, 18.79], [2.42, 6.35, 18.93], [4.84, 1.02, 18.93], [4.15, 5.06, 19.07], [1.73, 10.39, 19.07], [0.02, 7.94, 19.96], [3.48, 7.91, 19.99], [2.42, 2.62, 19.93], [1.04, 2.62, 19.94], [1.72, 5.51, 20.76], [4.17, 0.17, 20.8], [2.43, 9.57, 20.92], [0.01, 4.22, 20.93], [0.71, 8.25, 21.12], [3.11, 2.94, 21.08], [2.39, 5.79, 21.91], [3.75, 5.63, 22.08], [-0.01, 0.52, 21.97], [1.38, 0.47, 21.98], [3.12, 8.85, 22.82], [0.76, 3.38, 22.79], [0.14, 7.68, 23.16], [2.46, 2.05, 22.92], [1.71, 6.19, 23.03], [4.17, 0.93, 23.08], [2.56, 9.21, 24.01], [1.21, 9.22, 24.25], [0.19, 2.96, 23.95], [3.74, 3.24, 24.36], [3.26, 5.77, 24.46], [3.39, 9.43, 25.11], [1.1, 2.35, 24.83], [1.68, 10.05, 36.6], [0.33, 9.45, 34.58], [1.68, 10.05, 32.56], [0.33, 9.47, 30.52], [1.65, 10.05, 28.44], [0.36, 9.46, 26.21], [2.21, 1.75, 36.6], [0.87, 1.16, 34.58], [2.21, 1.75, 32.56], [0.87, 1.15, 30.51], [2.23, 1.75, 28.47], [0.85, 1.19, 26.44], [4.36, 0.56, 36.6], [3.02, 10.64, 34.58], [4.36, 0.56, 32.56], [3.02, 10.64, 30.5], [4.38, 0.59, 28.49], [3.04, 10.71, 26.54], [2.75, 4.12, 36.6], [1.41, 3.53, 34.58], [2.75, 4.12, 32.56], [1.4, 3.51, 30.55], [2.72, 4.11, 28.59], [1.41, 3.6, 26.51], [0.06, 2.93, 36.6], [3.56, 2.34, 34.58], [0.06, 2.93, 32.56], [3.56, 2.33, 30.54], [0.06, 2.93, 28.51], [3.54, 2.42, 26.36], [3.29, 6.49, 36.6], [1.94, 5.9, 34.58], [3.29, 6.49, 32.56], [1.95, 5.91, 30.58], [3.29, 6.53, 28.59], [1.89, 5.91, 26.7], [0.6, 5.3, 36.6], [4.1, 4.71, 34.58], [0.6, 5.3, 32.56], [4.09, 4.71, 30.58], [0.59, 5.32, 28.62], [4.07, 4.75, 26.75], [3.83, 8.86, 36.6], [2.48, 8.27, 34.58], [3.83, 8.86, 32.56], [2.48, 8.29, 30.52], [3.85, 8.89, 28.47], [2.46, 8.24, 26.5], [1.14, 7.67, 36.6], [4.63, 7.08, 34.58], [1.14, 7.67, 32.56], [4.64, 7.1, 30.55], [1.13, 7.7, 28.51], [4.65, 7.03, 26.47]], "largest_force_eV_per_A": 0.103}, "notes_on_the_results": {"warnings": ["InBO₃'s bare levels, and so the dipole, are those of its partly filled plane, and may be far from a real surface's. So may the line-up, where the crystals hardly bond.", "The joined cell has rearranged, moving an atom of O in InBO₃ by 1.8 Å, and another search could end elsewhere.", "Alone, the slab of InBO₃ has rearranged, moving an atom of O by 2.3 Å. Its bare levels are that slab's, and the work is measured against it."]}, "run_times": ["structure search with the learned potential PET-MAD and D3 (144 atoms): 419 s on 16 vCPUs (Intel Xeon).", "r²SCAN+rVV10 potentials and edges of a bulk crystal in our DFT code (10 atoms): 7 s on 16 vCPUs (Intel Xeon).", "HSE06 band edges of a bulk crystal in our DFT code (10 atoms): 9 s on 16 vCPUs (Intel Xeon).", "r²SCAN+rVV10 relaxation of a slab in our DFT code, 4 runs (54 to 144 atoms): 64 to 3,817 s each on 16 vCPUs (AMD EPYC, Intel Xeon).", "r²SCAN+rVV10 single point of a slab in our DFT code (144 atoms): 718 s on 60 vCPUs (Intel Xeon).", "r²SCAN+rVV10 single point of a slab in our DFT code, 2 runs (54 to 90 atoms): 81 to 207 s each on 16 vCPUs (AMD EPYC, Intel Xeon)."]}